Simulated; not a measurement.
{"what": "One Ar atom of 15 eV hits amorphous SiO₂ with 4.1 Si–CH₃ per nm², along the normal, as an ion from a plasma would", "aimed_at": "a point 0.1 Å from the highest Si atom", "series": "Other records change one of the energy, the projectile, the angle, the aim and the surface.", "method": "Born–Oppenheimer dynamics on r²SCAN forces from plane-wave PAW DFT in VASP, at a cutoff of 400 eV, with the PAW files O_GW_new, Si_GW, H_GW, C_GW_new and Ar_GW, the Γ point, Gaussian smearing of 0.08 eV and no dipole correction. Our script moved the atoms by velocity Verlet, with a varying time step. The slab was relaxed in r²SCAN, to forces of 0.09 eV/Å, and starts at rest, with no thermal or zero-point motion. The Ar arrives as a neutral atom with 15 eV far from the surface, and stands for an ion that has been neutralised on its way in. The atoms at the slab's back are on weak springs, with friction and a mass of at least 16 daltons, so that they take up the shock as a deep solid would. Atoms over 6.8 Å to the side of the first contact have a weaker friction, which takes up what would have spread sideways, unless the projectile has touched them or they're off their sites. Spin-polarised states are tried as atoms come loose. They're also tried every 70 steps while a bond is broken. From 216 fs on, up to 32 more trials come every four steps while a recoil of B, C, N, O, S, Se, Mo or W that has been torn from its bonds has no moment, or has come back with a high spin (when a lower one is tried), and up to 20 of them every ten steps while a bond is broken and there's no spin. A torn recoil counts as loose. If a trial's state is lower, and the atom or group that gains the moment is loose, that gets the difference back as motion, having been pulled back by too high a state. Otherwise the difference is lost. Whatever comes clear of the slab is taken out of the cell, and its energy is corrected for the rest of its way by calculating it and the slab apart. The run ends 60 fs after the last atom had 1 eV or was on its way out, or at a limit of time or steps. It goes on for up to 510 fs after the hardest collision while a halogen, or a projectile heavier than He, is driven in and most of the energy is potential, since it may then rebound. This one first stopped at 216 fs, and was continued in case a displaced atom had been slow only at its turning point. If a bond has changed, an atom other than H is over 2 Å from its place, or the slab has gained or lost an atom, it's then relaxed with its back held, which is a sudden quench.", "surface": "The slab was cut from a glass that the learned potential PET-MAD-S 1.6 quenched from the melt, and that r²SCAN+rVV10 relaxed to zero stress. Its lower part is held, and the cut bonds there are capped with H or OH. That potential chose which silanols to condense, and annealed the top, and r²SCAN+rVV10 then chose among several forms. CH₃ took the place of every silanol's OH, and one Si bears two. This is one patch of 1.5 nm² of one glass, whose sites differ from each other and from other patches'. It has strained small rings, and hollows about 5 Å deep. Its CH₃ are crowded, so taking one off can also release strain. For this impact it was repeated sideways, to 2 times the area. The cell is Si₅₈C₁₂O₁₀₈H₄₈, over 290 Å², and 11.3 Å thick. Here only 38 atoms count as its back, and the rest are free.", "known_errors": "This is one trajectory, and no yield or mean. The first collision changes smoothly with the aim and the energy, but what leaves and what damage stays can change wholly with a shift of a few tenths of an Å, as a real surface's vibrations would bring. The surface is undamaged, where one under a plasma is soon disordered. The electrons stay in their ground state, so an ion's neutralisation energy and any heating of the electrons are left out. Along the part of its path that lies no more than 1 Å outside the slab, Lindhard and Scharff's formula puts the projectile's loss to them at 0.6 eV (4% of its energy), which is only a rough guide for so slow an atom, and ignores the slab's gap, which should lessen it. The usual cells' sizes and frictions were tested with the learned potential NEP89 and a ZBL repulsion, on 780 impacts of Ar at 25 to 75 eV on 13 surfaces, against cells of about 800 to 1,500 atoms, which for the amorphous ones were wider but no deeper. The projectile's fate was the same in 97%, and the energy that it kept differed by a mean 0.4% of the impact's. Where either cell lost an atom off its top, both lost as many in about 70%. The counts of broken bonds differed by 28% of their mean. This sort of impact hasn't been checked against measurements.", "doubts": ["Some of these results are doubtful; see the notes after them."], "depths": "Depths count down from the host's top, which is the highest atom of its own elements in the slab at rest, outside any loose molecule, and are negative above that. Bonds are judged by distance.", "first_atoms_near_the_line_of_flight_in_r²SCAN": [{"atom": "H", "depth_Å": -1.7, "off_the_line_by_Å": 1.28, "bonded_to": "1 C", "its_shortest_bond_Å": 1.1, "Bader_charge_e": 0.07}, {"atom": "C", "depth_Å": -0.78, "off_the_line_by_Å": 1.4, "bonded_to": "1 Si and 3 H", "its_shortest_bond_Å": 1.09, "Bader_charge_e": -0.89}, {"atom": "H", "depth_Å": -1.06, "off_the_line_by_Å": 1.84, "bonded_to": "1 C", "its_shortest_bond_Å": 1.1, "Bader_charge_e": 0.05}, {"atom": "Si", "depth_Å": 0.43, "off_the_line_by_Å": 0.1, "bonded_to": "1 C and 3 O", "its_shortest_bond_Å": 1.63, "Bader_charge_e": 3.09}], "outcome_in_r²SCAN": "The Ar is reflected, and keeps 2.75 eV (18.3% of its energy). Nothing else leaves within 557 fs. No bond is left broken or new.", "the_trajectory_in_r²SCAN": {"fs": 557, "steps": 372, "the_projectile's_greatest_depth_Å": -1.09, "its_closest_approaches_Å": {"C": 2.21, "H": 1.93, "O": 1.97, "Si": 1.79}, "what_came_clear": [{"what": "Ar", "through": "the top", "clear_after_fs": 156, "kinetic_energy_far_away_eV": 2.75, "degrees_from_the_normal": 35, "turned_by_degrees": 145, "cost_of_the_rest_of_its_way_when_taken_out_eV": 0.01}], "greatest_kinetic_energy_of_one_of_the_slab's_atoms_eV": {"O": {"in_the_trajectory": 1.54, "from_a_head-on_collision_of_two_free_atoms": 12.25}, "Si": {"in_the_trajectory": 1.6, "from_a_head-on_collision_of_two_free_atoms": 14.54}, "C": {"in_the_trajectory": 2.32, "from_a_head-on_collision_of_two_free_atoms": 10.66}, "H": {"in_the_trajectory": 0.44, "from_a_head-on_collision_of_two_free_atoms": 1.44}}, "where_the_energy_is_at_the_end_eV": {"the_motion_of_all_that_left": 2.75, "the_motion_of_all_that_stayed": 2.55, "potential_energy": 3.13, "taken_up_by_friction": 8.07, "lost_by_the_total's_error": -1.5}, "some_steps": {"columns": ["fs", "the projectile's depth, Å", "its kinetic energy, eV", "its nearest atom, Å", "the slab's kinetic energy, eV", "the potential energy, eV"], "rows": [[1.3, -4.41, 15.0, "H 3.00", 0.0, -0.01], [8.8, -3.78, 14.93, "H 2.45", 0.0, 0.06], [16.3, -3.14, 14.42, "H 2.02", 0.05, 0.5], [23.8, -2.53, 12.86, "H 1.98", 0.61, 1.49], [32.8, -1.87, 9.79, "H 2.12", 2.19, 2.96], [44.8, -1.23, 3.07, "Si 1.80", 4.1, 7.77], [46.3, -1.18, 2.28, "Si 1.79", 4.35, 8.31], [68.8, -1.32, 2.17, "O 2.46", 5.91, 6.87], [86.8, -1.83, 2.71, "O 3.29", 7.07, 5.19], [104.5, -2.35, 2.72, "H 2.90", 6.04, 6.23], [139.0, -3.37, 2.75, "H 2.92", 5.6, 6.41], [155.5, -3.87, 2.76, "H 3.41", 4.87, 6.88], [196.0, null, null, null, 4.97, 6.14], [519.7, null, null, null, 2.94, 3.23]]}}, "the_hardest_collision": {"about": "The step with the greatest force on the projectile, before anything had left. Its potential energy counts from the slab at rest and the projectile far away, and is a single point in each method on r²SCAN's structures.", "fs": 46.3, "depth_Å": -1.18, "nearest_atom": "Si", "distance_Å": 1.79, "r²SCAN_force_eV_per_Å": 18.1, "the_projectile's_kinetic_energy_eV": 2.28, "potential_energy_eV": {"r²SCAN": 8.31, "r²SCAN+rVV10": 8.16, "PBEsol": 7.85, "RPBE": 8.93}, "the_methods'_spread": "1.08 eV, which is 7% of the impact's energy"}, "starting_structure": {"about": "36 atoms at and beneath the first contact, relaxed in r²SCAN. All places are in Cartesian Å, with x and y from the aim, and z from the host's top. The line of flight crosses x = y = 0 at z = -0.43.", "cell": [[11.864, 12.041, 0.0], [-12.232, 12.041, 0.0], [0.0, 0.0, 25.3]], "r²SCAN_gap_on_these_k-points_eV": 6.16, "atoms": ["H -0.06 -1.28 1.70", "H -4.06 -0.67 1.36", "H -3.61 -3.10 1.21", "H 1.56 -0.99 1.06", "H -0.23 -4.85 1.04", "C 0.54 -1.29 0.78", "H 0.58 -2.31 0.40", "H -1.70 -2.71 0.37", "C -4.31 -0.54 0.30", "H -4.68 0.48 0.18", "H -5.13 -1.22 0.05", "O 0.73 1.33 0.00", "O -1.69 0.29 -0.42", "Si -0.09 -0.03 -0.43", "O 2.87 2.91 -0.53", "C -1.95 -2.43 -0.66", "H -3.12 3.70 -0.72", "H -4.33 2.42 -0.72", "Si -2.85 -0.83 -0.80", "Si 1.79 1.86 -1.09", "H -2.51 -3.22 -1.13", "H -1.03 -2.36 -1.23", "O -1.03 4.52 -1.58", "O 2.57 0.53 -1.67", "O 0.27 -0.42 -2.02", "O -0.70 -4.89 -2.05", "O 0.93 2.65 -2.21", "O -3.37 -0.74 -2.36", "Si 0.03 3.92 -2.67", "Si 1.76 -0.48 -2.69", "O 2.26 -2.04 -2.81", "Si -3.77 0.37 -3.44", "O -2.43 1.27 -3.67", "O 0.29 -3.42 -3.87", "O -0.71 3.33 -3.98", "O 1.94 0.21 -4.17"]}, "notes_on_the_results": {"doubts": ["The total energy rose by up to 1.50 eV (10% of the impact's energy).", "The total energy's final error, of 1.50 eV (10% of the impact's energy), is over a tenth of the little that the projectile lost."]}, "run_times": ["r²SCAN relaxation in VASP, 2 runs (226 atoms): 3,784 to 5,189 s each on 32 vCPUs (AMD EPYC).", "single points of a free atom or molecule in VASP, in several spin states (r²SCAN) (1 atoms): 32 s on 16 vCPUs (AMD EPYC).", "a leg of a r²SCAN trajectory in VASP, 6 runs (227 atoms): 1,080 to 7,395 s each on 32 vCPUs (AMD EPYC, Intel Xeon).", "single points in VASP (r²SCAN, r²SCAN+rVV10, PBEsol, RPBE), 2 runs (226 to 227 atoms): 983 to 1,049 s each on 32 vCPUs (AMD EPYC).", "single points of a free atom or molecule in VASP, in several spin states (r²SCAN, r²SCAN+rVV10, PBEsol, RPBE) (1 atoms): 54 s on 16 vCPUs (AMD EPYC).", "r²SCAN single point in VASP, with Bader's charges by critic2 (226 atoms): 591 s on 32 vCPUs (Intel Xeon)."]}